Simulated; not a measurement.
{"property": "segregation of a dopant, solute or vacancy to a planar fault", "host": "ZnO", "host_structure": "wurtzite", "fault": "I2 stacking fault on (0 0 0 1)", "guest": "As on a site of O, at a charge of −1", "series": ["Guests on sites of O at the I2 stacking fault on (0 0 0 1) in wurtzite ZnO"], "definition": "A segregation energy is that of the cell with the guest at a site, less that with it at the reference, 12.7 Å from the fault's middle. A negative one means that the fault binds the guest. The cell has a uniform background of opposite charge, and no free carriers. The record is for this charge alone, which needn't be the stable one. The fault is polar: in r²SCAN an electron's potential energy steps by −0.168 eV across it, as the height rises towards the cation face. So a negative guest lies 0.168 eV higher anywhere below the fault, until free carriers screen the step. Its energies are shifted to count from the crystal on the other side, with the repeated cell's own field taken out. Every method takes r²SCAN's step, so they agree more than they otherwise would.", "method": "r²SCAN, with plane waves and PAW, in a fixed periodic cell of 240 sites, in which the faults lie 26 Å apart and the guest 11.2 Å from its images. The learned potential PET-MAD, which knows no charge, relaxed 24 starts, with the guest or its neighbours pushed off each site. r²SCAN relaxed every atom, from each ideal site, shaken and without symmetry. The plane waves faded out smoothly about a cutoff of 540 eV, with Gaussian smearing of 0.01 eV, and energies are taken to zero width. The k-mesh was 2×2×1, shifted off Γ. The DFT code's search for lower electronic states ran on each final structure, and included magnetic ones. HSE06 and PBEsol repeated the main sites as single points on r²SCAN's structures, at 510 and 510 eV. The structures were scaled by 0.999 for PBEsol, which brings the pure host to that functional's own volume. There is no spin–orbit coupling, and no vibration or temperature. Neighbours are listed out to 2.40 Å, or to 1.22 times the nearest one's distance if that is more.", "known_errors": "No segregation energy has been checked against a measurement. Wider or longer cells moved ten guests' energies by 0.003 eV (3%) on average, and at most by 0.019. A search with about three times the starts, and harder shakes, changed one of 32 cases drawn at random by over 0.01 eV: an interstitial H, by 0.08. None of those guests had a lone pair.", "segregation_energy_on_the_site_nearest_the_fault's_middle_eV": {"r2SCAN": -0.069, "HSE06": -0.083, "PBEsol": -0.048}, "agreement": "The methods agree on the sign. They span 0.035, or 53% of their mean size.", "sites": [{"height_ang": -0.32, "segregation_energy_eV": {"r2SCAN": -0.069, "HSE06": -0.083, "PBEsol": -0.048}, "r2SCAN": {"without_the_guest": {"stacking": "cubic", "neighbours_ang": "3 Zn at 1.972, 1 Zn at 1.982", "bader_charge_e": -1.28}, "neighbours_ang": "3 Zn at 2.280, 1 Zn at 2.295", "move_off_the_site_ang": 0.03, "bader_charge_e": -0.89, "gap_on_a_mesh_that_misses_the_band_edges_eV": 0.73}}, {"height_ang": 2.3, "segregation_energy_eV": {"r2SCAN": -0.043, "HSE06": -0.066, "PBEsol": -0.027}, "r2SCAN": {"without_the_guest": {"stacking": "cubic", "neighbours_ang": "3 Zn at 1.972, 1 Zn at 1.982", "bader_charge_e": -1.29}, "neighbours_ang": "3 Zn at 2.281, 1 Zn at 2.290", "move_off_the_site_ang": 0.01, "bader_charge_e": -0.92, "gap_on_a_mesh_that_misses_the_band_edges_eV": 0.77}}, {"height_ang": -2.93, "segregation_energy_eV": {"r2SCAN": 0.053}, "r2SCAN": {"without_the_guest": {"stacking": "hexagonal", "neighbours_ang": "3 Zn at 1.972, 1 Zn at 1.977", "bader_charge_e": -1.29}, "neighbours_ang": "3 Zn at 2.281, 1 Zn at 2.296", "move_off_the_site_ang": 0.03, "bader_charge_e": -0.9, "gap_on_a_mesh_that_misses_the_band_edges_eV": 0.65}}, {"height_ang": 4.91, "segregation_energy_eV": {"r2SCAN": -0.002}, "r2SCAN": {"without_the_guest": {"stacking": "hexagonal", "neighbours_ang": "3 Zn at 1.971, 1 Zn at 1.977", "bader_charge_e": -1.29}, "neighbours_ang": "3 Zn at 2.281, 1 Zn at 2.291", "move_off_the_site_ang": 0.0, "bader_charge_e": -0.92, "gap_on_a_mesh_that_misses_the_band_edges_eV": 0.77}}, {"height_ang": -10.75, "segregation_energy_eV": {"r2SCAN": 0.168}, "r2SCAN": {"without_the_guest": {"stacking": "hexagonal", "neighbours_ang": "3 Zn at 1.971, 1 Zn at 1.977", "bader_charge_e": -1.29}, "neighbours_ang": "3 Zn at 2.281, 1 Zn at 2.293", "move_off_the_site_ang": 0.0, "bader_charge_e": -0.92, "gap_on_a_mesh_that_misses_the_band_edges_eV": 0.61}}, {"height_ang": 12.73, "role": "the reference", "stands_at_eV": 0.0, "r2SCAN": {"without_the_guest": {"stacking": "hexagonal", "neighbours_ang": "3 Zn at 1.971, 1 Zn at 1.977", "bader_charge_e": -1.29}, "neighbours_ang": "3 Zn at 2.281, 1 Zn at 2.292", "move_off_the_site_ang": 0.0, "bader_charge_e": -0.92, "gap_on_a_mesh_that_misses_the_band_edges_eV": 0.64}}], "clean_fault_r2SCAN": {"energy_mJ_per_m2": 68.4, "expansion_along_the_normal_ang": 0.025, "volume_for_each_site_ang3": 11.82}, "perfect_crystal_r2SCAN": {"space_group": "P6_3mc (186)", "unstrained_cell_to_which_the_indices_refer": {"a_ang": 3.236, "b_ang": 3.236, "c_ang": 5.212, "alpha": 90.0, "beta": 90.0, "gamma": 120.0}, "bulk_modulus_at_fixed_shape_and_sites_GPa": 150, "unstrained_gap_eV": 1.26}, "structures_r2SCAN": {"about": "The atoms are those nearest the guest, in Å from it, with z along the fault's normal.", "cell_ang": [[9.707, -5.604, 0.0], [0.0, 11.208, 0.0], [-1.618, -0.934, 26.083]], "at_a_height_of_-0.32_ang": ["As 0.000 0.000 0.000", "Zn 1.870 1.080 0.729", "Zn -0.002 -2.160 0.730", "Zn -1.872 1.078 0.730", "Zn -0.001 0.000 -2.295", "O 1.710 0.987 2.740", "O -0.001 -1.976 2.740", "O 1.666 -2.939 -0.011", "O -1.712 0.987 2.740", "O -1.713 2.913 -0.011", "O 1.712 2.915 -0.011", "O 3.380 0.025 -0.011", "O 1.685 -0.973 -2.764", "O -0.001 1.946 -2.764", "O -1.686 -0.973 -2.764", "O -1.669 -2.941 -0.011", "O -3.381 0.025 -0.011"], "at_the_reference": ["As 0.000 0.000 0.000", "Zn 1.861 1.075 0.762", "Zn -1.863 1.073 0.762", "Zn -0.002 -2.150 0.762", "Zn -0.001 -0.001 -2.292", "Zn 0.000 -0.001 3.106", "O 1.684 0.972 -2.756", "O -0.001 -1.946 -2.756", "O -1.685 0.971 -2.756", "O 1.661 -2.939 0.019", "O -1.714 2.907 0.020", "O 3.376 0.029 0.019", "O 1.714 2.909 0.019", "O -1.663 -2.940 0.019", "O -3.378 0.029 0.019", "O -1.699 0.979 2.754", "O -0.001 -1.961 2.754", "O 1.697 0.980 2.755"]}, "run_times": ["r²SCAN relaxation of the perfect crystal, in the DFT code (4 atoms): 13 s on 8 vCPUs (AMD EPYC).", "r²SCAN relaxation of a fault, with single points of it and of the perfect crystal, in the DFT code, 2 runs (20 to 36 atoms): 61 to 100 s each on 16 vCPUs (AMD EPYC).", "a search of a guest's sites and forms on the learned potential PET-MAD (240 atoms): 146 s on 16 vCPUs (Intel Xeon).", "r²SCAN runs of the wide cell without a guest, in the DFT code, 2 runs (240 atoms): 40 to 207 s each on 16 vCPUs (AMD EPYC, Intel Xeon).", "r²SCAN relaxation and single point of a guest at one site, in the DFT code, 6 runs (240 atoms): 556 to 1,565 s each on 16 vCPUs (AMD EPYC, Intel Xeon).", "HSE06 single points on r²SCAN's structures, in the DFT code (240 atoms): 3,082 s on 32 vCPUs (AMD EPYC 9755).", "PBEsol search for the perfect crystal's volume, in the DFT code (4 atoms): 4 s on 8 vCPUs (AMD EPYC).", "PBEsol single points on r²SCAN's structures, in the DFT code, 3 runs (240 atoms): 365 to 532 s each on 16 vCPUs (AMD EPYC, Intel Xeon)."]}